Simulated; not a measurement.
{"title": "B dissolved in Ru₂Al₃, between its sites and at its vacancies", "series": ["B in intermetallic compounds, at vacancies", "B in intermetallic compounds, between the sites", "Light impurities in Ru₂Al₃, at Al vacancies", "Light impurities in Ru₂Al₃, at Ru vacancies", "Light impurities in Ru₂Al₃, between the sites"], "method": "Plane-wave PAW DFT in VASP 6.6.1, in a neutral periodic cell of the ideal crystal, of fixed size, with no spin–orbit coupling. The supercells have no spin, though PBEsol tested the guest's main structures for a moment. The learned potentials PET-MAD-S 1.6 and PET-OMat-S 1.0 proposed structures and shaped the optimiser's steps, and give none of the values. r²SCAN relaxed them with quicker settings: a coarse 2×2×2 k-mesh, a smearing of 0.2 eV, a cutoff of 400 eV, and softer PAW datasets, some with fewer semicore shells. Those also gave the guest's force constants, by central differences with the host held still. Its final energies are single points at 500 eV, with the recommended or harder datasets, on a 5×5×5 mesh in the coarse mesh's density (Harris's energy), extrapolated from a smearing of 0.1 eV to none. For those each structure was given any symmetry that it had within 0.1 Å, and stretched to those datasets' lattice, which was relaxed at 800 eV. r²SCAN+rVV10, PBEsol and RPBE gave single points at those structures on the coarse mesh, stretched to each one's own lattice (for r²SCAN+rVV10 only to first order, by the pressure), and take r²SCAN's correction for the mesh and its force constants. Each relaxed its own gases and elements.", "search": "Each potential relaxed the guest from starts all over the crystal and within 2.8 Å of each vacancy, and shook the lowest forms. Forms with a neighbour of another element in the vacancy, and the guest at that neighbour's site, were also sought. r²SCAN screened the unlike low ones by single points, and relaxed the likeliest. A lower form can be missed, and the guest meets no other defect or guest. Twenty random cases were searched again, harder and from another seed but with the same potentials. They gave no lower interstitial, and one trap that was 0.04 eV lower. ", "definitions": "A solution energy is that of putting one guest atom in the crystal, in the lowest form found, and is positive where that costs energy. It's static unless it has the zero-point energies, of the guest and the gas alone. At a vacancy the guest may take the empty site or lie beside it, and the removed atom joins its own pure element (face-centred cubic Al; hexagonal close-packed Ru), so those energies are lower in a crystal that is poor in that element, and the sites are not for one equilibrium. A binding energy is that gained when an interstitial guest meets a vacancy that is already there. A solubility is the guests per host atom in equilibrium with 1 bar of each named gas, for an ideal gas and guests that don't meet. Above about −2 it only says how far the guest's activity must fall for the solution to be dilute, and any compound that the guest forms with the host would cap it. Values at a temperature count the guest's own harmonic vibrations and its equivalent places, but not the host's vibrations, expansion, melting or changes of phase, which can be worth a decade or two. A relaxation volume is the defect's swelling of the crystal at a fixed shape: the rise in the cell's pressure times its volume, over the bulk modulus for an even scaling of the perfect crystal. A free crystal's can differ much where the crystal is anisotropic or its atoms shift under pressure, and a small one even in sign. The strain energy is roughly what the even swelling would release, and hasn't been taken off.", "known_errors": "We found no sound measurement for this sort of guest and host, so these values are unchecked. In tests, a still finer mesh moved solution and binding energies by up to 0.07 eV (6%) in eight cases, harder datasets at 600 eV by up to 0.04 eV (1%) in six, and a self-consistent density moved five solution energies by up to 0.03 eV (1%). Seventeen metals' vacancies were within 3% of a second program's. The fine mesh's own correction can be 0.6 eV (20 to 60%), so the other methods, which borrow it, aren't wholly independent. The cell's size wasn't tested. Relaxation volumes come from the coarse mesh, and were up to 12% off for five interstitials, and probably about 20% for copper's vacancy, though one doubtful test gave 50%.", "host": {"name": "Ru₂Al₃", "structure": "Os₂Al₃ type", "space_group": "I4/mmm (139)", "r²SCAN lattice constants, Å": [3.077, 3.077, 14.277], "r²SCAN bulk modulus, under a uniform stretch with no relaxation, GPa": 199, "supercell": "125 sites, about 13 Å or more from their images", "formation energy, eV per atom": {"r²SCAN": -0.78, "r²SCAN+rVV10": -0.76, "PBEsol": -0.67, "RPBE": -0.68}, "r²SCAN mean Bader charges, e": {"Ru": -2.85, "Al": 1.9}}, "forms": {"as an interstitial": {"solution energy, eV": {"from α-rhombohedral B": {"static": {"r²SCAN": 1.01, "r²SCAN+rVV10": 1.02, "PBEsol": 0.91, "RPBE": 0.92}}, "from B₂H₆, leaving H₂": {"static": {"r²SCAN": 1.14, "r²SCAN+rVV10": 1.05, "PBEsol": 0.97, "RPBE": 1.05}, "with zero-point energies": {"r²SCAN": 0.82, "r²SCAN+rVV10": 0.74, "PBEsol": 0.66, "RPBE": 0.75}}}, "agreement": "r²SCAN, r²SCAN+rVV10, PBEsol and RPBE put the static solution energy from α-rhombohedral B from 0.91 to 1.02 eV, a spread of 11% of r²SCAN's value.", "log₁₀ of the solubility in this form": {"under B₂H₆ and H₂": {"100 °C": {"r²SCAN": -8.2, "r²SCAN+rVV10": -7.0, "PBEsol": -6.0, "RPBE": -7.2}, "400 °C": {"r²SCAN": -2.5, "r²SCAN+rVV10": -1.8, "PBEsol": -1.3, "RPBE": -1.9}, "800 °C": {"r²SCAN": 0.3, "r²SCAN+rVV10": 0.7, "PBEsol": 1.0, "RPBE": 0.6}}}, "r²SCAN's lowest form": {"form": "The guest lies 1.54 Å from the nearest site, which is one of Al.", "guest's nearest atoms' distances, Å": {"Al": [2.02, 2.02], "Ru": [2.08, 2.08, 2.08, 2.08]}, "guest's Bader charge, e": -0.99, "guest's Bader volume, Å³": 9.6, "quanta of the guest's vibrations, meV": [72, 73, 103], "relaxation volume, Å³": 9.8, "strain energy of the fixed cell, eV": 0.04, "atoms around the guest (x y z from it, Å)": "Al 0.00 2.02 0.00; Al 0.00 -2.02 0.00; Ru -1.49 0.00 -1.46; Ru 1.49 0.00 -1.46; Ru -1.49 0.00 1.46; Ru 1.49 0.00 1.46; Al 0.00 1.58 -2.79; Al 0.00 -1.58 -2.79; Al 0.00 1.58 2.79; Al 0.00 -1.58 2.79; Al -3.08 1.57 0.00; Al 3.08 1.57 0.00; Al -3.08 -1.57 0.00; Al 3.08 -1.57 0.00"}}, "at the Al vacancy": {"site": "Al has 2 kinds of site, and its lowest vacancy found is on the Wyckoff site 4e with or without the guest.", "lone vacancy's formation energy, eV": {"r²SCAN": 3.29, "r²SCAN+rVV10": 3.36, "PBEsol": 3.15, "RPBE": 2.9}, "solution energy, with the making of the vacancy, eV": {"from α-rhombohedral B": {"static": {"r²SCAN": 1.37, "r²SCAN+rVV10": 1.37, "PBEsol": 1.14, "RPBE": 1.15}}, "from B₂H₆, leaving H₂": {"static": {"r²SCAN": 1.49, "r²SCAN+rVV10": 1.41, "PBEsol": 1.2, "RPBE": 1.29}, "with zero-point energies": {"r²SCAN": 1.14, "r²SCAN+rVV10": 1.06, "PBEsol": 0.86, "RPBE": 0.96}}}, "binding energy, eV": {"static": {"r²SCAN": 2.93, "r²SCAN+rVV10": 3.0, "PBEsol": 2.92, "RPBE": 2.66}, "with zero-point energies": {"r²SCAN": 2.96, "r²SCAN+rVV10": 3.03, "PBEsol": 2.96, "RPBE": 2.69}}, "agreement": "r²SCAN, r²SCAN+rVV10, PBEsol and RPBE put the static binding energy from 2.66 to 3.00 eV, a spread of 12% of r²SCAN's value.", "log₁₀ of the vacancies per host atom that would trap half of the guests": {"100 °C": {"r²SCAN": -40.5, "r²SCAN+rVV10": -41.4, "PBEsol": -40.4, "RPBE": -36.8}, "400 °C": {"r²SCAN": -22.8, "r²SCAN+rVV10": -23.3, "PBEsol": -22.7, "RPBE": -20.7}, "800 °C": {"r²SCAN": -14.6, "r²SCAN+rVV10": -14.9, "PBEsol": -14.5, "RPBE": -13.3}}, "in r²SCAN": {"form": "The guest lies 0.7 Å from the nearest site, which is one of Al.", "guest's nearest atoms' distances, Å": {"Ru": [2.13, 2.13, 2.13, 2.13], "Al": [2.23]}, "guest's Bader charge, e": -0.32, "guest's Bader volume, Å³": 9.3, "quanta of the guest's vibrations, meV": [56, 64, 64], "relaxation volume, Å³": -3.6, "strain energy of the fixed cell, eV": 0.0, "atoms around the guest (x y z from it, Å)": "Ru 1.46 -1.46 0.52; Ru -1.46 -1.46 0.52; Ru 1.46 1.46 0.52; Ru -1.46 1.46 0.52; Al 0.00 0.00 2.23; Al -1.45 1.45 -2.27; Al 1.45 1.45 -2.27; Al -1.45 -1.45 -2.27; Al 1.45 -1.45 -2.27; Al 3.10 0.00 -0.72; Al -3.10 0.00 -0.72; Al 0.00 -3.10 -0.72; Al 0.00 3.10 -0.72"}}, "at the Ru vacancy": {"lone vacancy's formation energy, eV": {"r²SCAN": 2.67, "r²SCAN+rVV10": 2.72, "PBEsol": 2.42, "RPBE": 2.34}, "solution energy, with the making of the vacancy, eV": {"from α-rhombohedral B": {"static": {"r²SCAN": 2.36, "r²SCAN+rVV10": 2.36, "PBEsol": 2.1, "RPBE": 2.17}}, "from B₂H₆, leaving H₂": {"static": {"r²SCAN": 2.49, "r²SCAN+rVV10": 2.4, "PBEsol": 2.16, "RPBE": 2.3}, "with zero-point energies": {"r²SCAN": 2.14, "r²SCAN+rVV10": 2.05, "PBEsol": 1.82, "RPBE": 1.97}}}, "binding energy, eV": {"static": {"r²SCAN": 1.32, "r²SCAN+rVV10": 1.38, "PBEsol": 1.23, "RPBE": 1.08}, "with zero-point energies": {"r²SCAN": 1.35, "r²SCAN+rVV10": 1.41, "PBEsol": 1.26, "RPBE": 1.11}}, "agreement": "r²SCAN, r²SCAN+rVV10, PBEsol and RPBE put the static binding energy from 1.08 to 1.38 eV, a spread of 23% of r²SCAN's value.", "log₁₀ of the vacancies per host atom that would trap half of the guests": {"100 °C": {"r²SCAN": -18.6, "r²SCAN+rVV10": -19.5, "PBEsol": -17.5, "RPBE": -15.5}, "400 °C": {"r²SCAN": -10.6, "r²SCAN+rVV10": -11.1, "PBEsol": -10.0, "RPBE": -8.9}, "800 °C": {"r²SCAN": -6.9, "r²SCAN+rVV10": -7.2, "PBEsol": -6.5, "RPBE": -5.8}}, "in r²SCAN": {"form": "The guest lies 0.71 Å from the nearest site, which is one of Al. Site with no atom of its own within 0.7 Å: Al (0.7 Å from the guest). An atom of Al (3.8 Å from the guest) stands on a site of Ru.", "guest's nearest atoms' distances, Å": {"Ru": [2.13, 2.13, 2.13, 2.13], "Al": [2.21]}, "guest's Bader charge, e": -0.35, "guest's Bader volume, Å³": 9.6, "quanta of the guest's vibrations, meV": [62, 64, 64], "relaxation volume, Å³": 0.3, "strain energy of the fixed cell, eV": 0.0, "atoms around the guest (x y z from it, Å)": "Ru -1.47 1.47 0.50; Ru 1.47 1.47 0.50; Ru -1.47 -1.47 0.50; Ru 1.47 -1.47 0.50; Al 0.00 0.00 2.21; Al 1.55 -1.55 -2.23; Al -1.55 -1.55 -2.23; Al 1.55 1.55 -2.23; Al -1.55 1.55 -2.23; Al 0.00 3.10 -0.71; Al -3.10 0.00 -0.71; Al 3.10 0.00 -0.71; Al 0.00 -3.10 -0.71"}}}, "run_times": ["a perfect crystal, relaxed in r²SCAN in VASP, 5 runs (1 to 12 atoms): 50 to 1,360 s each on 32 vCPUs (AMD EPYC, Intel Xeon).", "a perfect crystal, relaxed in PBEsol in VASP, 4 runs (1 to 12 atoms): 27 to 375 s each on 32 vCPUs (AMD EPYC, Intel Xeon).", "a perfect crystal, relaxed in RPBE in VASP, 4 runs (1 to 12 atoms): 27 to 685 s each on 32 vCPUs (AMD EPYC).", "a perfect crystal, relaxed in r²SCAN+rVV10 in VASP, 4 runs (1 to 12 atoms): 52 to 811 s each on 32 vCPUs (AMD EPYC, Intel Xeon).", "a reference gas, relaxed in r²SCAN in VASP, with its vibrations, 2 runs (2 to 8 atoms): 197 to 926 s each on 16 vCPUs (AMD EPYC).", "a reference gas, relaxed in PBEsol in VASP, with its vibrations, 2 runs (2 to 8 atoms): 195 to 347 s each on 16 vCPUs (AMD EPYC).", "a reference gas, relaxed in RPBE in VASP, with its vibrations, 2 runs (2 to 8 atoms): 90 to 338 s each on 16 vCPUs (AMD EPYC).", "a reference gas, relaxed in r²SCAN+rVV10 in VASP, with its vibrations, 2 runs (2 to 8 atoms): 550 to 2,376 s each on 16 vCPUs (AMD EPYC).", "single points in r²SCAN and r²SCAN+rVV10 in VASP, with Bader charges by critic2, and r²SCAN's levels on the fine mesh, 8 runs (124 to 126 atoms): 1,997 to 4,645 s each on 32 vCPUs (AMD EPYC, Intel Xeon).", "a PBEsol single point in VASP, on the coarse mesh, 8 runs (124 to 126 atoms): 518 to 975 s each on 16 vCPUs (AMD EPYC, Intel Xeon).", "a RPBE single point in VASP, on the coarse mesh, 8 runs (124 to 126 atoms): 545 to 1,156 s each on 16 vCPUs (AMD EPYC, Intel Xeon).", "a search for forms and paths with the learned potential PET-MAD-S 1.6, which only proposes structures (126 atoms): 1,603 s on 8 vCPUs (AMD EPYC).", "a search for forms and paths with the learned potential PET-OMat-S 1.0, which only proposes structures (126 atoms): 541 s on 8 vCPUs (AMD EPYC).", "the choice of the next runs, with any further paths from the learned potential PET-MAD-S 1.6, 4 runs: 3 s each on 4 vCPUs (AMD EPYC).", "a r²SCAN single point in VASP, to screen a proposed structure, 41 runs (124 to 126 atoms): 411 to 1,940 s each on 16 vCPUs (AMD EPYC, Intel Xeon).", "a r²SCAN relaxation in VASP, with the guest's force constants, 6 runs (125 to 126 atoms): 1,655 to 3,906 s each on 32 vCPUs (AMD EPYC, Intel Xeon).", "a r²SCAN search for a saddle in VASP, with the guest's force constants and a descent to its ends, 2 runs (126 atoms): 4,797 to 6,801 s each on 32 vCPUs (AMD EPYC).", "PBEsol single points in VASP, with and without spin, 4 runs (125 to 126 atoms): 1,207 to 1,771 s each on 16 vCPUs (AMD EPYC, Intel Xeon).", "a search for single sites' forms with the learned potential PET-MAD-S 1.6, which only proposes structures, 2 runs (124 atoms): 373 to 546 s each on 4 vCPUs (AMD EPYC).", "a search for single sites' forms with the learned potential PET-OMat-S 1.0, which only proposes structures, 2 runs (124 atoms): 271 to 340 s each on 4 vCPUs (AMD EPYC).", "a r²SCAN relaxation in VASP, 3 runs (124 atoms): 877 to 1,024 s each on 32 vCPUs (AMD EPYC).", "a search for the guest's forms at a vacancy with the learned potential PET-MAD-S 1.6, which only proposes structures, 4 runs (125 atoms): 253 to 389 s each on 8 vCPUs (AMD EPYC, Intel Xeon).", "a search for the guest's forms at a vacancy with the learned potential PET-OMat-S 1.0, which only proposes structures, 2 runs (125 atoms): 127 to 183 s each on 8 vCPUs (AMD EPYC, Intel Xeon)."]}